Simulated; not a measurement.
{"series": "Paramagnetic pairs with a vacancy of N in wurtzite GaN, at the charge +3", "what_changes": "its partner (a small v is a vacancy)", "about": "These values are gathered from the members' own records, and the series may have further members that aren't given here. A pair of members is compared in the methods that have both. The methods disagree on it if two put it in opposite orders, each by more than any stated margin, and it's otherwise too close to tell if one is within that margin. Signs are counted likewise. A percentage is null where the mean size is within the margin. Agreement between methods doesn't show that they're right.", "quantities": [{"quantity": "the principal hyperfine coupling of ⁶⁹Ga, for the shell and along the axis where it's largest in HSE06, in MHz", "methods_and_checks": ["These are calculated by DFT in VASP, in HSE06, a dielectric-dependent PBE0, r²SCAN and PBEsol, all at HSE06's static structure, with no spin–orbit coupling. Even in the hybrids, a small isotropic part can be off by tens of per cent or more for that reason, as each record's tests on radicals show. Each cell has one k-point. For the same spin density a coupling goes as 1/S. Against measured couplings, HSE06's median error in size was 7% for nuclei other than transition-metal guests' own, which passed our check, and 39% for those, which missed it: d³ and d⁵ ions were too small, and the d⁷ and d⁸ ions of Co, Ni and Cu too large."], "members": [{"member": "Fe_Ga, S = 5/2", "HSE06": 13.2, "DD-PBE0": 14.1, "r²SCAN": 16.0, "PBEsol": 18.3}, {"member": "Mn_Ga, S = 2", "HSE06": 21.2, "DD-PBE0": 21.9, "r²SCAN": 25.6, "PBEsol": 25.0}, {"member": "v_Ga, S = 3/2", "note": "another state is close", "HSE06": -39.2, "DD-PBE0": -38.0, "r²SCAN": -40.8, "PBEsol": -33.1}], "agreement": {"margin": 1.0, "all methods": {"on_each_member's_sign": {"agree": 3, "disagree": 0}, "on_each_pair's_order": {"agree": 3, "disagree": 0}}, "DD-PBE0 against HSE06": {"on_each_member's_sign": {"agree": 3, "disagree": 0}, "on_each_pair's_order": {"agree": 3, "disagree": 0}, "mean_difference": 0.933, "mean_absolute_difference_as_percent_of_the_mean_size": 3.8, "mean_absolute_difference_in_changes_between_members_as_percent_of_their_mean_size": 0.8}, "r²SCAN against HSE06": {"on_each_member's_sign": {"agree": 3, "disagree": 0}, "on_each_pair's_order": {"agree": 3, "disagree": 0}, "mean_difference": 1.87, "mean_absolute_difference_as_percent_of_the_mean_size": 12.0, "mean_absolute_difference_in_changes_between_members_as_percent_of_their_mean_size": 9.9}, "PBEsol against HSE06": {"on_each_member's_sign": {"agree": 3, "disagree": 0}, "on_each_pair's_order": {"agree": 3, "disagree": 0}, "mean_difference": 5.0, "mean_absolute_difference_as_percent_of_the_mean_size": 20.4, "mean_absolute_difference_in_changes_between_members_as_percent_of_their_mean_size": 3.8}}}, {"quantity": "the principal hyperfine coupling of ¹⁴N, for the shell and along the axis where it's largest in HSE06, in MHz", "methods_and_checks": ["These are calculated by DFT in VASP, in HSE06, a dielectric-dependent PBE0, r²SCAN and PBEsol, all at HSE06's static structure, with no spin–orbit coupling. Even in the hybrids, a small isotropic part can be off by tens of per cent or more for that reason, as each record's tests on radicals show. Each cell has one k-point. For the same spin density a coupling goes as 1/S. Against measured couplings, HSE06's median error in size was 7% for nuclei other than transition-metal guests' own, which passed our check, and 39% for those, which missed it: d³ and d⁵ ions were too small, and the d⁷ and d⁸ ions of Co, Ni and Cu too large."], "members": [{"member": "Fe_Ga, S = 5/2", "HSE06": 7.48, "DD-PBE0": 7.64, "r²SCAN": 9.02, "PBEsol": 8.05}, {"member": "Mn_Ga, S = 2", "HSE06": -6.6, "DD-PBE0": -5.82, "r²SCAN": -4.7, "PBEsol": -3.93}, {"member": "v_Ga, S = 3/2", "note": "another state is close", "HSE06": 37.1, "DD-PBE0": 35.8, "r²SCAN": 45.2, "PBEsol": 27.9}], "agreement": {"margin": 1.0, "all methods": {"on_each_member's_sign": {"agree": 3, "disagree": 0}, "on_each_pair's_order": {"agree": 3, "disagree": 0}}, "DD-PBE0 against HSE06": {"on_each_member's_sign": {"agree": 3, "disagree": 0}, "on_each_pair's_order": {"agree": 3, "disagree": 0}, "mean_difference": -0.12, "mean_absolute_difference_as_percent_of_the_mean_size": 4.4, "mean_absolute_difference_in_changes_between_members_as_percent_of_their_mean_size": 4.8}, "r²SCAN against HSE06": {"on_each_member's_sign": {"agree": 3, "disagree": 0}, "on_each_pair's_order": {"agree": 3, "disagree": 0}, "mean_difference": 3.85, "mean_absolute_difference_as_percent_of_the_mean_size": 22.5, "mean_absolute_difference_in_changes_between_members_as_percent_of_their_mean_size": 15.0}, "PBEsol against HSE06": {"on_each_member's_sign": {"agree": 3, "disagree": 0}, "on_each_pair's_order": {"agree": 3, "disagree": 0}, "mean_difference": -1.99, "mean_absolute_difference_as_percent_of_the_mean_size": 24.3, "mean_absolute_difference_in_changes_between_members_as_percent_of_their_mean_size": 27.2}}}]}